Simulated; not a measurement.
{"formula": "Ba5MnN5", "space_group": "C2/m", "property": "band gap", "method": {"name": "HSE06, without phonons or spin–orbit coupling", "program": "dft", "known_error": "In our tests on 44 magnetic insulators of 3d metals, HSE06 missed the measured gap, mostly an edge of absorption, by 0.7 eV on average, and was usually too wide."}, "notes": ["Whether the gap is direct is judged in the zone of the magnetic cell, which is twice as large as the crystal's primitive cell and folds its bands.", "HSE06 can hold up moments and open a false gap in a compound that is really a metal, as many with one d electron or a mixed valence are.", "The remaining notes are on the crystal's structure and ground state.", "r²SCAN can choose the wrong magnetic order, or give one to a crystal that really has none."], "caution": "The crystal's structure or ground state is in some doubt; see the notes after the results.", "values": {"band_gap_eV": 0.56, "gap_type": "direct", "least_direct_gap_eV": 0.56, "sizes_of_the_largest_moments_within_atomic_spheres_μB": {"Mn": 0.93}}, "structure": {"cell": {"a": 10.51, "b": 11.713, "c": 9.437, "beta": 111.1}, "sites": [["Ba", "4i", 0.0757, 0, 0.2026], ["Ba", "4i", 0.3345, 0, 0.0086], ["Ba", "4i", 0.3875, 0, 0.6145], ["Ba", "8j", 0.1724, 0.2645, 0.7584], ["Mn", "4g", 0, 0.2428, 0], ["N", "4i", 0.3508, 0, 0.3113], ["N", "8j", 0.0602, 0.3264, 0.1606], ["N", "8j", 0.1293, 0.153, 0.9935]], "relaxed_in": "r²SCAN", "starting_structure": "a guess, made by putting other elements into another crystal's structure, and relaxing or resizing it with learned potentials"}, "ground_state": {"method": "r²SCAN", "program": "dft", "energy_above_hull_meV_per_atom": 0, "band_gap_eV": 0.13, "magnetic_order": "antiferromagnetic"}, "notes_on_the_results": {"notes": ["The remaining notes are on the crystal's structure and ground state.", "Calculated moments can open a gap as narrow as this crystal's in one that is really a metal, as r²SCAN's do in TaSe₂, though a real gap may also be wider."]}, "run_times": {"this_property": ["HSE06 single point with band energies, 3 runs (44 atoms, 6 k-points, spin-polarised): from 2.0 min to 2.3 min (both of those: bands at 8 k-points) on 32 vCPUs (AMD EPYC), summing to 6.5 min.", "PBEsol+U single point, 4 runs (44 atoms, 4 k-points, spin-polarised): 22 to 39 s each on 4 vCPUs (AMD EPYC), summing to 2.0 min.", "PBEsol+U search for the lowest filling of the orbitals (44 atoms, 4 k-points, spin-polarised, light settings): 2.0 min on 16 vCPUs (AMD EPYC).", "Together these used 4.1 vCPU-hours."]}}